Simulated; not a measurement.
{"series": "I in conducting borides, oxides and phosphides, at vacancies", "what_changes": "the host", "about": "These values are gathered from the members' own records, and the series may have further members that aren't given here. A pair of members is compared in the methods that have both. The methods disagree on it if two put it in opposite orders, each by more than any stated margin, and it's otherwise too close to tell if one is within that margin. Signs are counted likewise. A percentage is null where the mean size is within the margin. Agreement between methods doesn't show that they're right.", "quantities": [{"quantity": "the static solution energy from the guest's element, with the removed atom going to its own pure element, in eV", "methods_and_checks": ["The guest's element is taken as I₂ gas, which is not its standard state. Calculated in VASP, in an ideal crystal, at r²SCAN's structures, which began from learned potentials' searches. The other methods are single points. We found no sound measurement for this sort of guest and host, so these values are unchecked."], "members": [{"member": "RuO₂ (O site)", "note": "In the lowest interstitial at least one of the host's atoms has left its own site, which may take a high barrier. The values assume that such an atom stays near, though it may go off altogether and leave the guest with a vacancy. By the quicker settings, the guest in the undisturbed crystal lies about 1.1 eV higher, and would have a higher solution energy, a stronger binding to vacancies and perhaps a lower barrier, by up to that much. Its own record lists a doubt.", "r²SCAN": 7.46, "r²SCAN+rVV10": 7.38, "PBEsol": 6.96, "RPBE": 6.83}, {"member": "RuO₂ (Ru site)", "note": "In the lowest interstitial at least one of the host's atoms has left its own site, which may take a high barrier. The values assume that such an atom stays near, though it may go off altogether and leave the guest with a vacancy. By the quicker settings, the guest in the undisturbed crystal lies about 1.1 eV higher, and would have a higher solution energy, a stronger binding to vacancies and perhaps a lower barrier, by up to that much. Its own record lists a doubt.", "r²SCAN": 4.19, "r²SCAN+rVV10": 3.93, "PBEsol": 3.62, "RPBE": 4.22}, {"member": "IrO₂ (Ir site)", "note": "Its own record lists a doubt.", "r²SCAN": 3.98, "r²SCAN+rVV10": 3.72, "PBEsol": 3.23, "RPBE": 3.79}, {"member": "IrO₂ (O site)", "note": "Its own record lists a doubt.", "r²SCAN": 7.48, "r²SCAN+rVV10": 7.37, "PBEsol": 7.13, "RPBE": 6.95}], "agreement": {"margin": 0.03, "all methods": {"on_each_member's_sign": {"agree": 4, "disagree": 0}, "on_each_pair's_order": {"agree": 5, "disagree": 0, "too_close_to_tell": 1}}, "r²SCAN+rVV10 against r²SCAN": {"on_each_member's_sign": {"agree": 4, "disagree": 0}, "on_each_pair's_order": {"agree": 5, "disagree": 0, "too_close_to_tell": 1}, "mean_difference": -0.178, "mean_absolute_difference_as_percent_of_the_mean_size": 3.1, "mean_absolute_difference_in_changes_between_members_as_percent_of_their_mean_size": 5.0}, "PBEsol against r²SCAN": {"on_each_member's_sign": {"agree": 4, "disagree": 0}, "on_each_pair's_order": {"agree": 5, "disagree": 0, "too_close_to_tell": 1}, "mean_difference": -0.543, "mean_absolute_difference_as_percent_of_the_mean_size": 9.4, "mean_absolute_difference_in_changes_between_members_as_percent_of_their_mean_size": 9.2}, "RPBE against r²SCAN": {"on_each_member's_sign": {"agree": 4, "disagree": 0}, "on_each_pair's_order": {"agree": 5, "disagree": 0, "too_close_to_tell": 1}, "mean_difference": -0.33, "mean_absolute_difference_as_percent_of_the_mean_size": 6.0, "mean_absolute_difference_in_changes_between_members_as_percent_of_their_mean_size": 16.8}}}, {"quantity": "the static binding energy of an interstitial guest to the vacancy, positive where they attract, in eV", "methods_and_checks": ["Calculated in VASP, in an ideal crystal, at r²SCAN's structures, which began from learned potentials' searches. The other methods are single points. We found no sound measurement for this sort of guest and host, so these values are unchecked."], "members": [{"member": "RuO₂ (O site)", "note": "In the lowest interstitial at least one of the host's atoms has left its own site, which may take a high barrier. The values assume that such an atom stays near, though it may go off altogether and leave the guest with a vacancy. By the quicker settings, the guest in the undisturbed crystal lies about 1.1 eV higher, and would have a higher solution energy, a stronger binding to vacancies and perhaps a lower barrier, by up to that much. Its own record lists a doubt.", "r²SCAN": 3.27, "r²SCAN+rVV10": 3.28, "PBEsol": 3.54, "RPBE": 3.42}, {"member": "RuO₂ (Ru site)", "note": "In the lowest interstitial at least one of the host's atoms has left its own site, which may take a high barrier. The values assume that such an atom stays near, though it may go off altogether and leave the guest with a vacancy. By the quicker settings, the guest in the undisturbed crystal lies about 1.1 eV higher, and would have a higher solution energy, a stronger binding to vacancies and perhaps a lower barrier, by up to that much. Its own record lists a doubt.", "r²SCAN": 6.36, "r²SCAN+rVV10": 6.55, "PBEsol": 6.03, "RPBE": 5.18}, {"member": "IrO₂ (Ir site)", "note": "Its own record lists a doubt.", "r²SCAN": 8.53, "r²SCAN+rVV10": 8.68, "PBEsol": 8.05, "RPBE": 6.99}, {"member": "IrO₂ (O site)", "note": "Its own record lists a doubt.", "r²SCAN": 4.74, "r²SCAN+rVV10": 4.74, "PBEsol": 4.61, "RPBE": 4.45}], "agreement": {"margin": 0.03, "all methods": {"on_each_member's_sign": {"agree": 4, "disagree": 0}, "on_each_pair's_order": {"agree": 6, "disagree": 0}}, "r²SCAN+rVV10 against r²SCAN": {"on_each_member's_sign": {"agree": 4, "disagree": 0}, "on_each_pair's_order": {"agree": 6, "disagree": 0}, "mean_difference": 0.0875, "mean_absolute_difference_as_percent_of_the_mean_size": 1.5, "mean_absolute_difference_in_changes_between_members_as_percent_of_their_mean_size": 4.1}, "PBEsol against r²SCAN": {"on_each_member's_sign": {"agree": 4, "disagree": 0}, "on_each_pair's_order": {"agree": 6, "disagree": 0}, "mean_difference": -0.167, "mean_absolute_difference_as_percent_of_the_mean_size": 5.3, "mean_absolute_difference_in_changes_between_members_as_percent_of_their_mean_size": 14.1}, "RPBE against r²SCAN": {"on_each_member's_sign": {"agree": 4, "disagree": 0}, "on_each_pair's_order": {"agree": 6, "disagree": 0}, "mean_difference": -0.715, "mean_absolute_difference_as_percent_of_the_mean_size": 13.8, "mean_absolute_difference_in_changes_between_members_as_percent_of_their_mean_size": 34.3}}}]}